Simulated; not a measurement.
{"formula": "Ag2ZnSiTe4", "space_group": "I-42m", "property": "Bader charges", "method": {"name": "r²SCAN+rVV10, with Bader's analysis of the density", "program": "our DFT code", "known_error": "In our tests on over 100 crystals, our DFT code's and VASP's mean charges of an element differed by 0.01 e in the median, and by about 0.3 e at most, in perchlorates, where our DFT code's match a calculation with all the electrons."}, "notes": ["A Bader charge is not an oxidation state: in a salt it's usually smaller, and in an alloy it also counts how the atoms share the space.", "Our own script averages the atoms' charges, and gives any maximum of the density on a bond between two like atoms of a non-metal or metalloid to those atoms.", "The values leave out spin–orbit coupling.", "The remaining notes are on the crystal's structure and ground state.", "The ground state's two gaps alone don't show whether spin–orbit coupling has inverted the bands.", "r²SCAN+rVV10 puts Cu's and Ag's filled d levels too high, so such a compound's gap is typically 0.6 to 1.1 eV too narrow, and can close.", "With spin–orbit coupling a gap in r²SCAN+rVV10 is usually too narrow, unless the bands are inverted, so it needn't be nearer the real one than the gap without."], "values": {"mean_charges_e": {"Ag": 0.13, "Zn": 0.61, "Si": 0.88, "Te": -0.44}, "mean_basin_volumes_Å3": {"Ag": 24.7, "Zn": 17.6, "Si": 16.9, "Te": 37.9}}, "structure": {"cell": {"a": 6.047, "c": 12.875}, "sites": [["Ag", "4d", 0, 0.5, 0.25], ["Zn", "2a", 0, 0, 0], ["Si", "2b", 0, 0, 0.5], ["Te", "8i", 0.2402, 0.2402, 0.3837]], "relaxed_in": "r²SCAN+rVV10", "starting_structure": "a guess, made by putting other elements into a structure that a learned potential had relaxed, and scaling its cell"}, "ground_state": {"method": "r²SCAN+rVV10", "program": "our DFT code", "energy_above_hull_meV_per_atom": 33, "magnetic_order": "none"}, "run_times": {"this_property": ["Our DFT code, r²SCAN+rVV10 single point with Bader charges (8 atoms, 144 k-points): 28 s on 4 vCPUs (AMD EPYC)."]}}